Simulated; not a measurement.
{"series": "Core-level shifts of the host's atoms around a guest on a site of In next to a vacancy of P in zinc-blende InP", "what_changes": "the guest and the charge, and with them at times the shape or the kind of site", "about": "These values are gathered from the members' own records, and the series may have further members that aren't given here. A pair of members is compared in the methods that have both. The methods disagree on it if two put it in opposite orders, each by more than any stated margin, and it's otherwise too close to tell if one is within that margin. Signs are counted likewise. A percentage is null where the mean size is within the margin. Agreement between methods doesn't show that they're right.", "quantities": [{"quantity": "the P 2p shift of any P that is bonded to H, or else of the defect's own P, or else of the one whose bonds it changes most, or if our count of bonds finds none, of the one within 5.5 Å that has the largest initial-state shift, against its own site in the perfect crystal (or, if it's on none, the mean of the sites), in eV", "methods_and_checks": ["Each is a ΔSCF shift in VASP, with a whole core hole, on r²SCAN's structure in a cell of 216 sites, and is positive for a higher binding energy. A small v is a vacancy. This method missed its lab check: r²SCAN's shifts of hosts' atoms were a mean 56% off those measured for the same bonds at surfaces, at interfaces and in films, mostly too large at charged defects and too small at neutral ones, and its shifts of guests were 89% off. That of Si–H in silicon had the wrong sign, and no metal's line was checked. In our tests on a few gas molecules, the frozen core of this PAW file for P made P 2p shifts about 8% larger than all-electron ΔSCF's in PySCF. With one k-point, atoms that should be alike beside a deep defect in silicon can differ in their places and shifts, and the most shifted of them is the one given. This host's narrow gap probably gives it the same error."], "members": [{"member": "Be_In–v_P(+2)", "note": "The P is on or near a site of its own, 2.1 Å from the nearest part of the defect, and has 1 Be at 2.14 Å and 3 In at 2.57 to 2.59 Å.", "r²SCAN": 0.36, "HSE06": 0.36, "PBEsol": 0.34}, {"member": "Be_In–v_P(0)", "note": "The P is on or near a site of its own, 2.1 Å from the nearest part of the defect, and has 1 Be at 2.14 Å and 3 In at 2.57 to 2.58 Å. Another P's initial-state shift in r²SCAN is the other way, +0.19 eV against this one's -0.17.", "r²SCAN": -0.09, "HSE06": -0.1, "PBEsol": -0.09}, {"member": "Cd_In–v_P(+2)", "note": "The P is on or near a site of its own, 2.5 Å from the nearest part of the defect, and has 1 Cd at 2.48 Å and 3 In at 2.53 to 2.57 Å.", "r²SCAN": 0.24, "HSE06": 0.23, "PBEsol": 0.25}, {"member": "Cd_In–v_P(0)", "note": "The P is on or near a site of its own, 2.5 Å from the nearest part of the defect, and has 1 Cd at 2.49 Å and 3 In at 2.54 to 2.55 Å. Another P's initial-state shift in r²SCAN is the other way, +0.22 eV against this one's -0.23.", "r²SCAN": -0.22, "HSE06": -0.24, "PBEsol": -0.19}, {"member": "Mg_In–v_P(+2)", "note": "The P is on or near a site of its own, 2.4 Å from the nearest part of the defect, and has 1 Mg at 2.44 Å and 3 In at 2.53 to 2.57 Å.", "r²SCAN": 0.11, "HSE06": 0.11, "PBEsol": 0.1}, {"member": "Mg_In–v_P(0)", "note": "The P is on or near a site of its own, 2.5 Å from the nearest part of the defect, and has 1 Mg at 2.45 Å and 3 In at 2.54 to 2.55 Å. Another P's initial-state shift in r²SCAN is the other way, +0.22 eV against this one's -0.44.", "r²SCAN": -0.35, "HSE06": -0.36, "PBEsol": -0.34}, {"member": "Si_In–v_P(0)", "note": "The P is on or near a site of its own, 2.3 Å from the nearest part of the defect, and has 1 Si at 2.34 Å and 3 In at 2.57 to 2.59 Å. Another P's initial-state shift in r²SCAN is the other way, -0.17 eV against this one's +0.20.", "r²SCAN": 0.18, "HSE06": 0.16, "PBEsol": 0.16}, {"member": "Sn_In–v_P(+2)", "note": "The P is on or near a site of its own, 2.6 Å from the nearest part of the defect, and has 3 In at 2.57 to 2.59 Å and 1 Sn at 2.61 Å.", "r²SCAN": 0.48, "HSE06": 0.48, "PBEsol": 0.46}, {"member": "Sn_In–v_P(0)", "note": "The P is on or near a site of its own, 2.6 Å from the nearest part of the defect, and has 3 In at 2.56 to 2.57 Å and 1 Sn at 2.64 Å.", "r²SCAN": -0.03, "HSE06": -0.05, "PBEsol": -0.03}], "agreement": {"margin": 0.1, "all methods": {"on_each_member's_sign": {"agree": 6, "disagree": 0, "too_close_to_tell": 3}, "on_each_pair's_order": {"agree": 31, "disagree": 0, "too_close_to_tell": 5}}, "HSE06 against r²SCAN": {"on_each_member's_sign": {"agree": 7, "disagree": 0, "too_close_to_tell": 2}, "on_each_pair's_order": {"agree": 33, "disagree": 0, "too_close_to_tell": 3}, "mean_difference": -0.01, "mean_absolute_difference_as_percent_of_the_mean_size": 4.4, "mean_absolute_difference_in_changes_between_members_as_percent_of_their_mean_size": 3.0}, "PBEsol against r²SCAN": {"on_each_member's_sign": {"agree": 6, "disagree": 0, "too_close_to_tell": 3}, "on_each_pair's_order": {"agree": 31, "disagree": 0, "too_close_to_tell": 5}, "mean_difference": -0.00222, "mean_absolute_difference_as_percent_of_the_mean_size": 5.8, "mean_absolute_difference_in_changes_between_members_as_percent_of_their_mean_size": 6.1}}}, {"quantity": "the In 3d shift of the defect's own In, or else of the one whose bonds it changes most, or if our count of bonds finds none, of the one within 5.5 Å that has the largest initial-state shift, against its own site in the perfect crystal (or, if it's on none, the mean of the sites), in eV", "methods_and_checks": ["Each is a ΔSCF shift in VASP, with a whole core hole, on r²SCAN's structure in a cell of 216 sites, and is positive for a higher binding energy. A small v is a vacancy. This method missed its lab check: r²SCAN's shifts of hosts' atoms were a mean 56% off those measured for the same bonds at surfaces, at interfaces and in films, mostly too large at charged defects and too small at neutral ones, and its shifts of guests were 89% off. That of Si–H in silicon had the wrong sign, and no metal's line was checked. With one k-point, atoms that should be alike beside a deep defect in silicon can differ in their places and shifts, and the most shifted of them is the one given. This host's narrow gap probably gives it the same error."], "members": [{"member": "Be_In–v_P(+2)", "note": "The In is on or near a site of its own, 3.1 Å from the nearest part of the defect, and has 3 P at 2.49 to 2.50 Å.", "r²SCAN": 1.02, "HSE06": 1.11, "PBEsol": 0.93}, {"member": "Be_In–v_P(0)", "note": "The In is on or near a site of its own, 2.1 Å from the nearest part of the defect, and has 3 P at 2.60 to 2.66 Å and 1 In at 3.17 Å.", "r²SCAN": -0.07, "HSE06": -0.03, "PBEsol": -0.08}, {"member": "Cd_In–v_P(+2)", "note": "The In is on or near a site of its own, 3.1 Å from the nearest part of the defect, and has 3 P at 2.49 to 2.50 Å.", "r²SCAN": 1.04, "HSE06": 1.14, "PBEsol": 0.95}, {"member": "Cd_In–v_P(0)", "note": "The In is on or near a site of its own, 2.1 Å from the nearest part of the defect, and has 3 P at 2.61 to 2.67 Å and 1 In at 3.19 Å.", "r²SCAN": -0.05, "HSE06": -0.01, "PBEsol": -0.07}, {"member": "Mg_In–v_P(+2)", "note": "The In is on or near a site of its own, 3.1 Å from the nearest part of the defect, and has 3 P at 2.49 to 2.50 Å.", "r²SCAN": 1.04, "HSE06": 1.14, "PBEsol": 0.95}, {"member": "Mg_In–v_P(0)", "note": "The In is on or near a site of its own, 2.1 Å from the nearest part of the defect, and has 3 P at 2.60 to 2.66 Å and 1 In at 3.23 Å.", "r²SCAN": -0.04, "HSE06": 0.01, "PBEsol": -0.06}, {"member": "Si_In–v_P(0)", "note": "The In is on or near a site of its own, 2.0 Å from the nearest part of the defect, and has 3 P at 2.61 to 2.68 Å and 1 In at 3.04 Å.", "r²SCAN": -0.18, "HSE06": -0.15, "PBEsol": -0.17}, {"member": "Sn_In–v_P(+2)", "note": "The In is on or near a site of its own, 2.9 Å from the nearest part of the defect, and has 3 P at 2.50 to 2.51 Å.", "r²SCAN": 0.94, "HSE06": 1.02, "PBEsol": 0.85}, {"member": "Sn_In–v_P(0)", "note": "The In is on or near a site of its own, 2.1 Å from the nearest part of the defect, and has 3 P at 2.59 to 2.71 Å and 1 In at 3.05 Å.", "r²SCAN": -0.21, "HSE06": -0.18, "PBEsol": -0.2}], "agreement": {"margin": 0.1, "all methods": {"on_each_member's_sign": {"agree": 6, "disagree": 0, "too_close_to_tell": 3}, "on_each_pair's_order": {"agree": 24, "disagree": 0, "too_close_to_tell": 12}}, "HSE06 against r²SCAN": {"on_each_member's_sign": {"agree": 6, "disagree": 0, "too_close_to_tell": 3}, "on_each_pair's_order": {"agree": 26, "disagree": 0, "too_close_to_tell": 10}, "mean_difference": 0.0622, "mean_absolute_difference_as_percent_of_the_mean_size": 12.2, "mean_absolute_difference_in_changes_between_members_as_percent_of_their_mean_size": 5.3}, "PBEsol against r²SCAN": {"on_each_member's_sign": {"agree": 6, "disagree": 0, "too_close_to_tell": 3}, "on_each_pair's_order": {"agree": 24, "disagree": 0, "too_close_to_tell": 12}, "mean_difference": -0.0433, "mean_absolute_difference_as_percent_of_the_mean_size": 9.4, "mean_absolute_difference_in_changes_between_members_as_percent_of_their_mean_size": 7.9}}}]}